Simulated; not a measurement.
{"series": "Adsorption of the hydrides of C, N, O and F on fluorinated β-Ga₂O₃(010), with 2.9 terminal F and 8.7 bridging F per nm², beyond DFT", "what_changes": "the element", "about": "These values are gathered from the members' own records, and the series may have further members that aren't given here. A pair of members is compared in the methods that have both. The methods disagree on it if two put it in opposite orders, each by more than any stated margin, and it's otherwise too close to tell if one is within that margin. Signs are counted likewise. A percentage is null where the mean size is within the margin. Agreement between methods doesn't show that they're right.", "quantities": [{"quantity": "adsorption energy, in eV", "methods_and_checks": ["Plane-wave PAW DFT, with one adsorbate in a periodic slab's cell. A learned potential proposed the poses, r²SCAN+rVV10 relaxed the best, and the other functionals took its lowest structure, which they relaxed again on metals and left as it was elsewhere, so another form may be lower in them. Each value is for the lowest structure found in which the adsorbate stays whole, counted from the clean slab and the free adsorbate, and is negative for binding. A member that reacted in every start, or in effect in its lowest structure, is missing. Reactions weren't searched for and no barrier was calculated, so a member with no remark on a lower product may be only metastable too. Members can also differ in their cell, as each one's coverage shows, and unlike surfaces in their slab's thickness and in how fully they're ended. The methods beyond DFT are single points on r²SCAN+rVV10's structures. The RPA takes the whole slab and PBEsol's orbitals, and rSE adds renormalised single excitations. A CCSD(T)-corrected value is RPA+rSE's on the slab, or failing that r²SCAN+rVV10's, plus CCSD(T)'s difference from it on a capped cluster."], "members": [{"member": "NH3", "note": "0.7 per nm²; N bonded to the surface's Ga at 1.97 Å, hydrogen-bonded, with 1 Ga–F bond of the slab opened; counted from a metastable form of the clean slab; in r²SCAN+rVV10 its class is unchecked against measurements; in RPA+rSE its class is unchecked against measurements", "RPA+rSE": -2.06, "RPA": -2.08, "r²SCAN+rVV10": -2.2, "rev-vdW-DF2": -1.99, "RPBE-D3": -1.8, "HSE06-D3": -2.16, "ωB97M-V": -2.12}, {"member": "H2O", "note": "0.7 per nm²; O bonded to the surface's Ga at 1.95 Å, hydrogen-bonded; counted from a metastable form of the clean slab; in r²SCAN+rVV10 its class is unchecked against measurements; in RPA+rSE its class is unchecked against measurements", "RPA+rSE": -1.59, "RPA": -1.52, "r²SCAN+rVV10": -1.72, "rev-vdW-DF2": -1.48, "RPBE-D3": -1.25, "HSE06-D3": -1.58, "ωB97M-V": -1.61}, {"member": "HF", "note": "0.7 per nm²; F bonded to the surface's Ga at 1.95 Å, hydrogen-bonded; counted from a metastable form of the clean slab; in r²SCAN+rVV10 its class is unchecked against measurements; in RPA+rSE its class is unchecked against measurements", "RPA+rSE": -1.22, "RPA": -1.11, "r²SCAN+rVV10": -1.37, "rev-vdW-DF2": -1.13, "RPBE-D3": -0.88, "HSE06-D3": -1.18, "ωB97M-V": -1.22}], "agreement": {"margin": 0.05, "all methods": {"on_each_member's_sign": {"agree": 3, "disagree": 0}, "on_each_pair's_order": {"agree": 3, "disagree": 0}}, "RPA against RPA+rSE": {"on_each_member's_sign": {"agree": 3, "disagree": 0}, "on_each_pair's_order": {"agree": 3, "disagree": 0}, "mean_difference": 0.0533, "mean_absolute_difference_as_percent_of_the_mean_size": 4.1, "mean_absolute_difference_in_changes_between_members_as_percent_of_their_mean_size": 15.5}, "r²SCAN+rVV10 against RPA+rSE": {"on_each_member's_sign": {"agree": 3, "disagree": 0}, "on_each_pair's_order": {"agree": 3, "disagree": 0}, "mean_difference": -0.14, "mean_absolute_difference_as_percent_of_the_mean_size": 8.6, "mean_absolute_difference_in_changes_between_members_as_percent_of_their_mean_size": 2.4}, "rev-vdW-DF2 against RPA+rSE": {"on_each_member's_sign": {"agree": 3, "disagree": 0}, "on_each_pair's_order": {"agree": 3, "disagree": 0}, "mean_difference": 0.09, "mean_absolute_difference_as_percent_of_the_mean_size": 5.5, "mean_absolute_difference_in_changes_between_members_as_percent_of_their_mean_size": 4.8}, "RPBE-D3 against RPA+rSE": {"on_each_member's_sign": {"agree": 3, "disagree": 0}, "on_each_pair's_order": {"agree": 3, "disagree": 0}, "mean_difference": 0.313, "mean_absolute_difference_as_percent_of_the_mean_size": 19.3, "mean_absolute_difference_in_changes_between_members_as_percent_of_their_mean_size": 9.5}, "HSE06-D3 against RPA+rSE": {"on_each_member's_sign": {"agree": 3, "disagree": 0}, "on_each_pair's_order": {"agree": 3, "disagree": 0}, "mean_difference": -0.0167, "mean_absolute_difference_as_percent_of_the_mean_size": 3.1, "mean_absolute_difference_in_changes_between_members_as_percent_of_their_mean_size": 16.7}, "ωB97M-V against RPA+rSE": {"on_each_member's_sign": {"agree": 3, "disagree": 0}, "on_each_pair's_order": {"agree": 3, "disagree": 0}, "mean_difference": -0.0267, "mean_absolute_difference_as_percent_of_the_mean_size": 1.6, "mean_absolute_difference_in_changes_between_members_as_percent_of_their_mean_size": 7.1}}}]}